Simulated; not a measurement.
{"property": "local vibrational modes of a defect", "host": "monoclinic HfO₂", "formula": "HfO2", "defect": "Al on a site of Hf paired with N on a site of O", "symbol": "Al_Hf–N_O", "charge": "+2", "space_group_of_the_host": "P2_1/c", "series": ["Local modes of N on a site of O paired with another defect, in monoclinic HfO₂", "Local modes of Al_Hf–N_O in monoclinic HfO₂, by charge", "Local modes of Al_Hf–N_O(+2) across hosts"], "method": "Every value is calculated by DFT, and not measured, in the plane-wave PAW program VASP 6.6.1, and is in the meta-GGA r²SCAN unless it's under another method's name. The cell has 96 sites, on the lattice of r²SCAN in our DFT code, with one mean-value k-point, a cutoff of 500 eV and the PAW files Al, Hf_sv_GW, N_GW_new and O_GW_new. Its charge has a uniform background, and its forces no correction for that. Each run began with a rough one in PBEsol, from neutral atoms, whose mismatch in charge can set off a BRMIX warning there. The form and spin that it starts from were the lowest at this charge in HSE06, in a search of many sites, shapes and spins in our DFT code, on an earlier build, in which this charge is stable for some Fermi levels. That leaves out states whose carrier spreads into the host's bands. Such a search misses a lower form in about 4% of cases. r²SCAN relaxed that start, and moved the light atom (N#1) by ±0.02 Å along three axes. The other force constants began as the perfect supercell's in r²SCAN, with guessed springs for new bonds. Those that a local mode needs were then calculated, by further moves along it, until at least 95% of it lay along calculated moves. That analysis is by our own code. To compare methods, the screened hybrid HSE06 and the GGAs PBEsol and RPBE were each set to relax the defect in that cell, and to move it there along the highest of those modes, up to three (only the highest of a degenerate set), allowing for a small change in their shape. All keep that one lattice. Each method's own would change its values. There is no dispersion term, spin–orbit coupling, temperature or zero-point expansion of the lattice.", "lab_check": "For modes of heavier atoms, r²SCAN passed a check against 45 measured lines in semiconductors, with none in an oxide. It found no mode for one. Its harmonic values of the rest were 2.0% off on average and 9% at worst, and its changes between defects in one host were 8% off, with the right sign in 269 of the 270 that were over 3%. HSE06 was about 2% off, and PBEsol and RPBE 3 to 4% too low. Over both H and heavier atoms, 45 isotope shifts were 4.6% off. Most of the measured lines were read in abstracts, reviews and tables, and no mode in a gap of the host's bands was among them.", "known_error": "In 95 defects in oxides, nitrides and other crystals with wide gaps, a cell of about twice this size changed local modes by 0.5% on average and 2.6% at most, but for one that relaxed otherwise. A 2×2×2 k-mesh changed those of about 120 defects by 0.2% on average and 3% at most. Harder PAW files at 950 eV changed 115 defects' modes by 0.5% on average and 7% at most. Moving every atom changed three defects' by at most 0.2%. A mode near a band's edge can count as local in one cell and not in another, and one can be missed if it's weakly localised, above all in a gap, or if it lies mostly on a displaced neighbour. Under 1,000 cm⁻¹ HSE06's values, which come from its forces, are now and then rough. ", "definitions": "A local mode here lies outside the perfect crystal's phonon bands (over 1% above their top, or in a gap and 2.5% clear of them), and has at least 30% of its kinetic energy on the light atoms and their neighbours. The defect's other atoms may have modes of their own, which are given apart, and only where they were calculated and lie over 2% above the bands. The point group is that of the atoms within about 3 Å of the defect, to 0.05 Å. Modes that it makes degenerate are given as one, at their mean, since the cell's shape and its k-points can split them, and can lower the point group too. Wavenumbers are harmonic unless they're called anharmonic, and are for each element's commonest isotope. Whether a mode shows in infrared absorption or Raman scattering isn't calculated. A light atom's force constants and own wavenumbers are with every other atom held, along its three principal axes, and aren't lines of a spectrum. Its quartiles are those of the wavenumbers among which its kinetic energy along that axis is shared once all atoms move. Inside the host's bands these are rough, since they rest mostly on the perfect crystal's force constants, and are no sharp lines. A small v is a vacancy.", "structure_in_r²SCAN": {"shape": "One Al lies 0.74 Å from a 7-fold site of Hf, with 4 O at 1.83 to 1.90 Å and 1 N at 1.89 Å. One N lies between the sites, with 2 O at 1.42 to 1.47 Å, 1 Al at 1.89 Å and 1 Hf at 2.43 Å. A 3-fold site of O is empty, 2.63 Å from the Al and 1.51 Å from the N. Those two atoms are 1.89 Å apart.", "point_group": "C1", "atoms_Å": {"N#1": "0.000 0.000 0.000", "O#2": "0.301 1.046 -0.919", "O#3": "-0.140 0.591 1.338", "Al#4": "-1.782 -0.443 -0.456", "Hf#5": "1.443 -0.634 1.856"}, "largest_force_left_eV/Å": 0.008}, "electrons_in_r²SCAN": {"net_spin_μB": 0, "least_gap_within_one_spin_at_the_k_point_eV": 4.1, "energies_of_other_net_spins_above_it_unrelaxed_eV": {"2 μB": 4.17}}, "top_of_the_host's_phonon_bands_in_r²SCAN": "820 cm⁻¹, from the force constants of a perfect cell of 144 sites. Those lack the long-range field of the longest longitudinal optical waves, which may lie higher, or in a gap. Without that field a gap among the optical bands can also close, and a mode in it then isn't listed.", "local_modes": [{"r²SCAN_wavenumber_cm⁻¹": 987, "degeneracy": 1, "lies": "20% above the host's phonon bands", "shares_of_its_kinetic_energy": {"N#1": 0.55, "O#2": 0.29, "O#3": 0.13, "Al#4": 0.02}, "moves_for_a_longest_of_1": {"N#1": "-0.48 -0.87 -0.10", "O#2": "0.29 0.56 -0.24", "O#3": "-0.06 0.31 0.32", "Al#4": "0.14 0.01 0.04"}, "changes_of_bonds_with_those_moves": {"N#1–O#2": 1.31, "N#1–O#3": 0.81, "N#1–Al#4": -0.82, "N#1–Hf#5": 0.13}, "isotopes_in_r²SCAN": [{"change": "¹⁵N in place of ¹⁴N at N#1", "wavenumber_cm⁻¹": 968, "shift_cm⁻¹": -18.1}, {"change": "¹⁸O in place of ¹⁶O at O#2", "wavenumber_cm⁻¹": 971, "shift_cm⁻¹": -15.1}], "by_method_cm⁻¹": {"r²SCAN": 987, "HSE06": 1043, "PBEsol": 980, "RPBE": 963}, "methods'_range_as_%_of_their_mean": 8.1}], "light_atoms_in_r²SCAN": [{"atom": "N#1", "neighbours_Å": {"O#2": 1.425, "O#3": 1.469, "Al#4": 1.893, "Hf#5": 2.435}, "principal_axes": [{"axis": "-0.61 -0.77 -0.18", "force_constant_eV/Å²": 33.8, "own_wavenumber_cm⁻¹": 810, "quartiles_cm⁻¹": [550, 990, 990]}, {"axis": "0.54 -0.57 0.62", "force_constant_eV/Å²": 19.3, "own_wavenumber_cm⁻¹": 613, "quartiles_cm⁻¹": [370, 670, 760]}, {"axis": "-0.58 0.28 0.76", "force_constant_eV/Å²": 14.8, "own_wavenumber_cm⁻¹": 535, "quartiles_cm⁻¹": [360, 430, 680]}]}], "bonds_by_method_Å": {"mean from N#1 to O#2 and O#3": {"r²SCAN": 1.447, "HSE06": 1.423, "PBEsol": 1.437, "RPBE": 1.456}}, "host_crystal": {"primitive_cell_Å": ["5.1136 0.0000 -0.0068", "0.0000 5.1816 0.0000", "-0.8647 0.0000 5.2237"], "supercell_matrices": {"96 sites": [[0, 0, -2], [2, 0, 1], [-1, -2, 0]]}}, "run_times": ["r²SCAN relaxation, force constants and local modes, in VASP, in the small cell (96 atoms): 4,800 s on 16 vCPUs (AMD EPYC).", "HSE06 relaxation and displacements, in VASP, in the small cell (96 atoms): 4,991 s on 32 vCPUs (AMD EPYC).", "PBEsol relaxation and displacements, in VASP, in the small cell (96 atoms): 686 s on 16 vCPUs (AMD EPYC).", "RPBE relaxation and displacements, in VASP, in the small cell (96 atoms): 1,974 s on 16 vCPUs (AMD EPYC).", "r²SCAN single point at another spin, in VASP, in the small cell (96 atoms): 218 s on 32 vCPUs (AMD EPYC)."]}